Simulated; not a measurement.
{"series": "Thermal ALD on Rh(111) from RhF6", "what_changes": "the co-reactant", "about": "These values are gathered from the members' own records, and the series may have further members that aren't given here. A pair of members is compared in the methods that have both. The methods disagree on it if two put it in opposite orders, each by more than any stated margin, and it's otherwise too close to tell if one is within that margin. Signs are counted likewise. A percentage is null where the mean size is within the margin. Agreement between methods doesn't show that they're right.", "quantities": [{"quantity": "the lowest temperature at which the film grows, limited or not, in K", "methods_and_checks": ["Our own mean-field simulations of thermal ALD on one face of the film, every 25 °C from 50 to 650 °C, with rate constants from plane-wave DFT: rev-vdW-DF2's structures and vibrations, and each functional's single points. Doses are 10 Pa of the precursor for 2 s and 100 Pa of each co-reactant for 10 s. optB88-vdW is close kin to rev-vdW-DF2, and RPBE has no dispersion, which can give a molecule a false barrier to landing. The model has only the film's own surface and buries free carbon only where a quantity says so, so it can miss the decomposition that ends a real window. It assumes that by-products never return, so that an uphill cycle can run, that a dose of Si or B limits itself, and that just one layer of a compound film can react in a cycle, and mixes freely. It also assumes that H and a co-reactant's own species don't crowd the precursor's, though in DFT's layers they do. Many windows rest on that, so a note gives rev-vdW-DF2's value with shared crowding where it differs. Each cycle has its own list of steps, whose choice can change a carbon-bearing precursor's growth hundreds of times, and decide whether there is any. A full layer can jam, since a step's products need their whole size in it, which can give a false lack of growth. Growth counts as the film's where it's near its composition, the precursor doesn't go on depositing with its residues, and no one foreign solid stays favoured, with over one atom a nm² of its foreign elements on the face, through all the doses (in unlimited growth, the precursor's) of the last cycle, or of most of the last ones where they swing. One usually is after some dose, so a real film may be impure. Growth doesn't count as self-limited where a longer dose of the precursor, or of a co-reactant with Al or Zn, was found to raise the deposit steeply, to several layers. All four functionals put every checked deposition from a halide, a carbonyl or RuO4 too far uphill, by about half of its enthalpy's mean size, so a lack of growth, or etching, may be false even where they agree. This model missed our pass mark against published processes (70% of each outcome right, and temperatures within 50 K, better than guessing their median and 75% in order). So did an earlier version, whose cases guided its changes. It ran at its own doses, on flat faces, and is fitted to no case, but wasn't built blind to any. Growth counted, self-limited or not, at any temperature that the paper tried, unless one foreign solid stayed favoured. The figures are rev-vdW-DF2's. Its new cases are too few for a pass. Of 6 processes that grew the metal, it grew it in 3, but all of those are just old cases with one more dose. In 6 that grew an oxide or a nitride, it grew no metal, but nothing else either. For 7 precursors, its temperatures of decomposition were a mean 219 K from the published ones (42% of the absolute temperature; +162 K with its sign), or 120 K (23%; +40 K) if their carbon can become graphite, against 85 K for guessing their median. Many of the published ones are only upper bounds, and one is disputed. On the old cases, which are no test of the changes, it grew the metal in 19 of the 24 that did (RPBE in 4, and rev-vdW-DF2 in 2 if every adsorbate crowds every other), and wrongly in 3 of the 11 that didn't. It was off by 78 K (16%; +58 K) in 18 lowest reported temperatures of growth, against 47 K for guessing, and by 267 K (50%; +255 K) in 8 of decomposition, or 126 K (24%; +37 K) with graphite, against 86 K. Temperatures outside 50 to 650 °C count as those ends, and without graphite 9 of the 15 precursors didn't decompose below 650 °C. Most of the processes that grew the metal burn the ligands of Ru, Rh or Ir, and none confirms the model's growth from a chloride, or of a silicide or an aluminide. The model also missed our pass mark on published processes for Co, Cu, Ni, Pt, W and four nitrides, with no silicide or aluminide among them. They were listed beforehand, but the model was then changed after runs on closely related cycles, and a few weren't calculated. In rev-vdW-DF2 it grew the metal in 13 of 15 that did (7 if every adsorbate crowds every other, and 4 in RPBE), though two of those were only a Cu precursor's own decomposition. The count stayed at 13 until more of nitrogen's steps were added, which made it 14, but that came after these results had been seen, so the gain is no test. It grew the metal in just 2 of 12 more that had been set aside as poorer tests. It grew a conducting nitride in 2 of 10 that did, and only from 450 °C. Of 28 that gave an oxide, another nitride or nothing, it wrongly grew the conductor in 11 (4 with that crowding), and nothing in 14. With O₂ or O₃ as the only co-reactant, all 12 processes of Co, Cu, Ni and W really gave oxides, but it gave the metal in 7. It was off by a mean 122 K (23% of the absolute temperature; +89 K with its sign) in 11 lowest reported temperatures of growth, most of all on the nitrides, against 79 K for guessing their median. In 11 temperatures of decomposition, many only bounds and none on Cu or Ni, it was off by 264 K (51%; +264 K), or 135 K (26%; +84 K) with graphite, against 66 K. Those figures count as 650 °C the 2 that didn't grow below that, and the 7 that didn't decompose (1 with graphite)."], "members": [{"member": "(CH3)2NNH2", "note": "None up to 923 K in rev-vdW-DF2, r²SCAN+rVV10, optB88-vdW and RPBE. That rate is an upper bound, and the pressure can be several powers of ten off, so any etching, onset or end of growth there is unsure. Up to 400 °C the film is etched as RhF4 in only some functionals (325 to 375 °C in RPBE), so that may be their error. Up to 400 °C the film is etched as RhF5 in only some functionals (400 °C in RPBE), so that may be their error. Near or below the simulated amounts of F*, DFT's layers rebuild the face or react, so their saturation is unsure, and a real face may go on reacting."}, {"member": "(CH3)3CNH2", "note": "None up to 923 K in rev-vdW-DF2, r²SCAN+rVV10, optB88-vdW and RPBE. That rate is an upper bound, and the pressure can be several powers of ten off, so any etching, onset or end of growth there is unsure. Up to 400 °C the film is etched as RhF4 in only some functionals (325 to 375 °C in RPBE), so that may be their error. Up to 400 °C the film is etched as RhF5 in only some functionals (400 °C in RPBE), so that may be their error. Near or below the simulated amounts of F*, DFT's layers rebuild the face or react, so their saturation is unsure, and a real face may go on reacting."}, {"member": "Al(CH3)3", "note": "None up to 923 K in rev-vdW-DF2, r²SCAN+rVV10, optB88-vdW and RPBE. With shared crowding, 773 K. How much of it would form wasn't calculated. That rate is an upper bound, and the pressure can be several powers of ten off, so any etching, onset or end of growth there is unsure. At 350 °C in rev-vdW-DF2; 375 to 400 °C in optB88-vdW the cycles don't settle, but swing, and their mean is given. Such swings need the model's uniform layer, and may not be real. Near or below the simulated amounts of CHC*, DFT's layers rebuild the face or react, so their saturation is unsure, and a real face may go on reacting."}, {"member": "AlH3(N(CH3)3)", "note": "None up to 923 K in rev-vdW-DF2, r²SCAN+rVV10, optB88-vdW and RPBE. With shared crowding, 723 K. No calculated solid limits how fast AlHF2 can leave, so that volatility is assumed. That rate is an upper bound, and the pressure can be several powers of ten off, so any etching, onset or end of growth there is unsure. Such swings need the model's uniform layer, and may not be real. Near or below the simulated amounts of F*, DFT's layers rebuild the face or react, so their saturation is unsure, and a real face may go on reacting."}, {"member": "B2H6", "note": "With shared crowding, 523 K. How much of it would form wasn't calculated. At 275 °C rev-vdW-DF2 favours solid RhF3 after RhF6, by 0.70 eV an atom; and B after B2H6, by 2.60 eV an atom. The model keeps such atoms on top, for another dose to remove, so a real film may be less pure, or that solid. That rate is an upper bound, and the pressure can be several powers of ten off, so any etching, onset or end of growth there is unsure. Such swings need the model's uniform layer, and may not be real. Near or below the simulated amounts of B* and F*, DFT's layers rebuild the face or react, so their saturation is unsure, and a real face may go on reacting.", "rev-vdW-DF2": 423.0, "optB88-vdW": 473.0, "RPBE": 448.0}, {"member": "CH3CH(CH3)OH", "note": "None up to 923 K in rev-vdW-DF2, r²SCAN+rVV10, optB88-vdW and RPBE. That rate is an upper bound, and the pressure can be several powers of ten off, so any etching, onset or end of growth there is unsure. Up to 400 °C the film is etched as RhF4 in only some functionals (325 to 375 °C in RPBE), so that may be their error. Up to 400 °C the film is etched as RhF5 in only some functionals (400 °C in RPBE), so that may be their error. Near or below the simulated amounts of F*, DFT's layers rebuild the face or react, so their saturation is unsure, and a real face may go on reacting."}, {"member": "CH3CH2I and then H2", "note": "Perhaps lower in rev-vdW-DF2 and optB88-vdW. With shared crowding, 373 K. At 275 °C rev-vdW-DF2 favours solid RhF3 after RhF6, by 0.70 eV an atom; and RhF3 after CH3CH2I, by 0.68 eV an atom. The model keeps such atoms on top, for another dose to remove, so a real film may be less pure, or that solid. That rate is an upper bound, and the pressure can be several powers of ten off, so any etching, onset or end of growth there is unsure. Up to 400 °C the film is etched as RhF5 in only some functionals (400 °C in RPBE), so that may be their error. Near or below the simulated amounts of F*, DFT's layers rebuild the face or react, so their saturation is unsure, and a real face may go on reacting.", "rev-vdW-DF2": 323.0, "optB88-vdW": 323.0, "RPBE": 548.0}, {"member": "CH3CH2OH", "note": "None up to 923 K in r²SCAN+rVV10. How much of it would form wasn't calculated. The model keeps such atoms on top, for another dose to remove, so a real film may be less pure, or that solid. That rate is an upper bound, and the pressure can be several powers of ten off, so any etching, onset or end of growth there is unsure. Up to 400 °C the film is etched as RhF4 in only some functionals (350 to 375 °C in RPBE), so that may be their error. Up to 400 °C the film is etched as RhF5 in only some functionals (400 °C in RPBE), so that may be their error. Near or below the simulated amounts of F*, DFT's layers rebuild the face or react, so their saturation is unsure, and a real face may go on reacting.", "rev-vdW-DF2": 398.0, "optB88-vdW": 448.0, "RPBE": 573.0}, {"member": "CH3OH", "note": "How much of it would form wasn't calculated. The model keeps such atoms on top, for another dose to remove, so a real film may be less pure, or that solid. That rate is an upper bound, and the pressure can be several powers of ten off, so any etching, onset or end of growth there is unsure. Such swings need the model's uniform layer, and may not be real. Up to 400 °C the film is etched as RhF4 in only some functionals (350 to 375 °C in RPBE), so that may be their error. Up to 400 °C the film is etched as RhF5 in only some functionals (400 °C in RPBE), so that may be their error. Near or below the simulated amounts of F*, DFT's layers rebuild the face or react, so their saturation is unsure, and a real face may go on reacting.", "rev-vdW-DF2": 398.0, "optB88-vdW": 448.0, "RPBE": 548.0}, {"member": "H2", "note": "Perhaps lower in rev-vdW-DF2 and optB88-vdW. With shared crowding, 373 K. At 275 °C rev-vdW-DF2 favours solid RhF3 after RhF6, by 0.70 eV an atom. The model keeps such atoms on top, for another dose to remove, so a real film may be less pure, or that solid. That rate is an upper bound, and the pressure can be several powers of ten off, so any etching, onset or end of growth there is unsure. Up to 400 °C the film is etched as RhF5 in only some functionals (400 °C in RPBE), so that may be their error. Up to 400 °C the film is etched as RhF4 in only some functionals (350 to 375 °C in RPBE), so that may be their error. Near or below the simulated amounts of F*, DFT's layers rebuild the face or react, so their saturation is unsure, and a real face may go on reacting.", "rev-vdW-DF2": 323.0, "optB88-vdW": 323.0, "RPBE": 548.0}, {"member": "H2O", "note": "None up to 923 K in rev-vdW-DF2, r²SCAN+rVV10, optB88-vdW and RPBE. That rate is an upper bound, and the pressure can be several powers of ten off, so any etching, onset or end of growth there is unsure. Up to 400 °C the film is etched as RhF5 in only some functionals (350 to 400 °C in RPBE), so that may be their error."}, {"member": "HCHO", "note": "None up to 923 K in RPBE. With shared crowding, 773 K. How much of it would form wasn't calculated. At 375 °C rev-vdW-DF2 favours solid RhF3 after RhF6, by 0.71 eV an atom; and C after HCHO, by 0.30 eV an atom. The model keeps such atoms on top, for another dose to remove, so a real film may be less pure, or that solid. That rate is an upper bound, and the pressure can be several powers of ten off, so any etching, onset or end of growth there is unsure. Such swings need the model's uniform layer, and may not be real. Up to 400 °C the film is etched as RhF4 in only some functionals (325 to 375 °C in RPBE), so that may be their error. Up to 400 °C the film is etched as RhF5 in only some functionals (400 °C in RPBE), so that may be their error. Near or below the simulated amounts of F*, DFT's layers rebuild the face or react, so their saturation is unsure, and a real face may go on reacting.", "rev-vdW-DF2": 398.0, "optB88-vdW": 448.0}, {"member": "HCOOH", "note": "How much of it would form wasn't calculated. At 350 °C rev-vdW-DF2 favours solid RhF3 after RhF6, by 0.72 eV an atom. The model keeps such atoms on top, for another dose to remove, so a real film may be less pure, or that solid. That rate is an upper bound, and the pressure can be several powers of ten off, so any etching, onset or end of growth there is unsure. Such swings need the model's uniform layer, and may not be real. Up to 400 °C the film is etched as RhF4 in only some functionals (350 to 375 °C in RPBE), so that may be their error. Up to 400 °C the film is etched as RhF5 in only some functionals (400 °C in RPBE), so that may be their error. Near or below the simulated amounts of F*, DFT's layers rebuild the face or react, so their saturation is unsure, and a real face may go on reacting.", "rev-vdW-DF2": 398.0, "optB88-vdW": 448.0, "RPBE": 548.0}, {"member": "HI and then H2", "note": "Perhaps lower in rev-vdW-DF2. With shared crowding, 373 K. The cycles already deposit from 323 K in optB88-vdW (solid RhI3), and only the favouring of that solid keeps this from counting. How much of it would form wasn't calculated. At 275 °C rev-vdW-DF2 favours solid RhF3 after RhF6, by 0.70 eV an atom. The model keeps such atoms on top, for another dose to remove, so a real film may be less pure, or that solid. That rate is an upper bound, and the pressure can be several powers of ten off, so any etching, onset or end of growth there is unsure. Up to 400 °C the film is etched as RhF5 in only some functionals (400 °C in RPBE), so that may be their error. Up to 400 °C the film is etched as RhF4 in only some functionals (350 to 375 °C in RPBE), so that may be their error. Near or below the simulated amounts of F*, DFT's layers rebuild the face or react, so their saturation is unsure, and a real face may go on reacting.", "rev-vdW-DF2": 323.0, "optB88-vdW": 348.0, "RPBE": 548.0}, {"member": "N2H4", "note": "With shared crowding, 723 K. How much of it would form wasn't calculated. The model keeps such atoms on top, for another dose to remove, so a real film may be less pure, or that solid. That rate is an upper bound, and the pressure can be several powers of ten off, so any etching, onset or end of growth there is unsure. At 75 °C in rev-vdW-DF2; 100 °C in optB88-vdW the cycles don't settle, but swing, and their mean is given. Such swings need the model's uniform layer, and may not be real. Up to 400 °C the film is etched as RhF5 in only some functionals (400 °C in RPBE), so that may be their error. Up to 400 °C the film is etched as RhF4 in only some functionals (350 to 375 °C in RPBE), so that may be their error. Near or below the simulated amounts of F*, DFT's layers rebuild the face or react, so their saturation is unsure, and a real face may go on reacting.", "rev-vdW-DF2": 373.0, "optB88-vdW": 398.0, "RPBE": 548.0}, {"member": "NH3", "note": "None up to 923 K in RPBE. With shared crowding, 723 K. At 325 °C rev-vdW-DF2 favours solid RhF3 after RhF6, by 0.73 eV an atom. The model keeps such atoms on top, for another dose to remove, so a real film may be less pure, or that solid. That rate is an upper bound, and the pressure can be several powers of ten off, so any etching, onset or end of growth there is unsure. Up to 400 °C the film is etched as RhF5 in only some functionals (400 °C in RPBE), so that may be their error. Near or below the simulated amounts of F*, DFT's layers rebuild the face or react, so their saturation is unsure, and a real face may go on reacting.", "rev-vdW-DF2": 523.0, "optB88-vdW": 548.0}, {"member": "NH3 and then H2", "note": "Perhaps lower in rev-vdW-DF2 and optB88-vdW. With shared crowding, 373 K. At 275 °C rev-vdW-DF2 favours solid RhF3 after RhF6, by 0.70 eV an atom. The model keeps such atoms on top, for another dose to remove, so a real film may be less pure, or that solid. That rate is an upper bound, and the pressure can be several powers of ten off, so any etching, onset or end of growth there is unsure. Up to 400 °C the film is etched as RhF4 in only some functionals (350 to 375 °C in RPBE), so that may be their error. Up to 400 °C the film is etched as RhF5 in only some functionals (400 °C in RPBE), so that may be their error. Near or below the simulated amounts of F*, DFT's layers rebuild the face or react, so their saturation is unsure, and a real face may go on reacting.", "rev-vdW-DF2": 323.0, "optB88-vdW": 323.0, "RPBE": 548.0}, {"member": "Si2H6", "note": "The cycles already deposit from 323 K in rev-vdW-DF2 (solid RhSi), 373 K in r²SCAN+rVV10 (solid RhSi) and 323 K in optB88-vdW (solid RhSi), and only the favouring of that solid keeps this from counting. How much of it would form wasn't calculated. The model keeps such atoms on top, for another dose to remove, so a real film may be less pure, or that solid. That rate is an upper bound, and the pressure can be several powers of ten off, so any etching, onset or end of growth there is unsure. Near or below the simulated amounts of F*, DFT's layers rebuild the face or react, so their saturation is unsure, and a real face may go on reacting.", "rev-vdW-DF2": 373.0, "optB88-vdW": 398.0, "RPBE": 348.0}, {"member": "SiH4", "note": "The cycles already deposit from 323 K in rev-vdW-DF2 (solid RhSi), 373 K in r²SCAN+rVV10 (solid RhSi) and 323 K in optB88-vdW (solid RhSi), and only the favouring of that solid keeps this from counting. How much of it would form wasn't calculated. The model keeps such atoms on top, for another dose to remove, so a real film may be less pure, or that solid. That rate is an upper bound, and the pressure can be several powers of ten off, so any etching, onset or end of growth there is unsure. Near or below the simulated amounts of F*, DFT's layers rebuild the face or react, so their saturation is unsure, and a real face may go on reacting.", "rev-vdW-DF2": 373.0, "optB88-vdW": 398.0, "RPBE": 348.0}, {"member": "Zn(C2H5)2", "note": "None up to 923 K in rev-vdW-DF2, r²SCAN+rVV10, optB88-vdW and RPBE. How much of it would form wasn't calculated. That rate is an upper bound, and the pressure can be several powers of ten off, so any etching, onset or end of growth there is unsure. Such swings need the model's uniform layer, and may not be real. Up to 400 °C the film is etched as RhF4 in only some functionals (350 to 400 °C in RPBE), so that may be their error."}, {"member": "chd", "note": "None up to 923 K in rev-vdW-DF2, r²SCAN+rVV10, optB88-vdW and RPBE. That rate is an upper bound, and the pressure can be several powers of ten off, so any etching, onset or end of growth there is unsure. Up to 400 °C the film is etched as RhF5 in only some functionals (400 °C in RPBE), so that may be their error. Up to 400 °C the film is etched as RhF4 in only some functionals (325 to 375 °C in RPBE), so that may be their error. Near or below the simulated amounts of F*, DFT's layers rebuild the face or react, so their saturation is unsure, and a real face may go on reacting."}]}, {"quantity": "the width of the film's window of self-limited growth up to 400 °C, in K (25 for each temperature in it)", "methods_and_checks": ["Our own mean-field simulations of thermal ALD on one face of the film, every 25 °C from 50 to 650 °C, with rate constants from plane-wave DFT: rev-vdW-DF2's structures and vibrations, and each functional's single points. Doses are 10 Pa of the precursor for 2 s and 100 Pa of each co-reactant for 10 s. optB88-vdW is close kin to rev-vdW-DF2, and RPBE has no dispersion, which can give a molecule a false barrier to landing. The model has only the film's own surface and buries free carbon only where a quantity says so, so it can miss the decomposition that ends a real window. It assumes that by-products never return, so that an uphill cycle can run, that a dose of Si or B limits itself, and that just one layer of a compound film can react in a cycle, and mixes freely. It also assumes that H and a co-reactant's own species don't crowd the precursor's, though in DFT's layers they do. Many windows rest on that, so a note gives rev-vdW-DF2's value with shared crowding where it differs. Each cycle has its own list of steps, whose choice can change a carbon-bearing precursor's growth hundreds of times, and decide whether there is any. A full layer can jam, since a step's products need their whole size in it, which can give a false lack of growth. Growth counts as the film's where it's near its composition, the precursor doesn't go on depositing with its residues, and no one foreign solid stays favoured, with over one atom a nm² of its foreign elements on the face, through all the doses (in unlimited growth, the precursor's) of the last cycle, or of most of the last ones where they swing. One usually is after some dose, so a real film may be impure. Growth doesn't count as self-limited where a longer dose of the precursor, or of a co-reactant with Al or Zn, was found to raise the deposit steeply, to several layers. All four functionals put every checked deposition from a halide, a carbonyl or RuO4 too far uphill, by about half of its enthalpy's mean size, so a lack of growth, or etching, may be false even where they agree. This model missed our pass mark against published processes (70% of each outcome right, and temperatures within 50 K, better than guessing their median and 75% in order). So did an earlier version, whose cases guided its changes. It ran at its own doses, on flat faces, and is fitted to no case, but wasn't built blind to any. Growth counted, self-limited or not, at any temperature that the paper tried, unless one foreign solid stayed favoured. The figures are rev-vdW-DF2's. Its new cases are too few for a pass. Of 6 processes that grew the metal, it grew it in 3, but all of those are just old cases with one more dose. In 6 that grew an oxide or a nitride, it grew no metal, but nothing else either. For 7 precursors, its temperatures of decomposition were a mean 219 K from the published ones (42% of the absolute temperature; +162 K with its sign), or 120 K (23%; +40 K) if their carbon can become graphite, against 85 K for guessing their median. Many of the published ones are only upper bounds, and one is disputed. On the old cases, which are no test of the changes, it grew the metal in 19 of the 24 that did (RPBE in 4, and rev-vdW-DF2 in 2 if every adsorbate crowds every other), and wrongly in 3 of the 11 that didn't. It was off by 78 K (16%; +58 K) in 18 lowest reported temperatures of growth, against 47 K for guessing, and by 267 K (50%; +255 K) in 8 of decomposition, or 126 K (24%; +37 K) with graphite, against 86 K. Temperatures outside 50 to 650 °C count as those ends, and without graphite 9 of the 15 precursors didn't decompose below 650 °C. Most of the processes that grew the metal burn the ligands of Ru, Rh or Ir, and none confirms the model's growth from a chloride, or of a silicide or an aluminide. The model also missed our pass mark on published processes for Co, Cu, Ni, Pt, W and four nitrides, with no silicide or aluminide among them. They were listed beforehand, but the model was then changed after runs on closely related cycles, and a few weren't calculated. In rev-vdW-DF2 it grew the metal in 13 of 15 that did (7 if every adsorbate crowds every other, and 4 in RPBE), though two of those were only a Cu precursor's own decomposition. The count stayed at 13 until more of nitrogen's steps were added, which made it 14, but that came after these results had been seen, so the gain is no test. It grew the metal in just 2 of 12 more that had been set aside as poorer tests. It grew a conducting nitride in 2 of 10 that did, and only from 450 °C. Of 28 that gave an oxide, another nitride or nothing, it wrongly grew the conductor in 11 (4 with that crowding), and nothing in 14. With O₂ or O₃ as the only co-reactant, all 12 processes of Co, Cu, Ni and W really gave oxides, but it gave the metal in 7. It was off by a mean 122 K (23% of the absolute temperature; +89 K with its sign) in 11 lowest reported temperatures of growth, most of all on the nitrides, against 79 K for guessing their median. In 11 temperatures of decomposition, many only bounds and none on Cu or Ni, it was off by 264 K (51%; +264 K), or 135 K (26%; +84 K) with graphite, against 66 K. Those figures count as 650 °C the 2 that didn't grow below that, and the 7 that didn't decompose (1 with graphite)."], "members": [{"member": "(CH3)2NNH2", "note": "That rate is an upper bound, and the pressure can be several powers of ten off, so any etching, onset or end of growth there is unsure. Up to 400 °C the film is etched as RhF4 in only some functionals (325 to 375 °C in RPBE), so that may be their error. Up to 400 °C the film is etched as RhF5 in only some functionals (400 °C in RPBE), so that may be their error. Near or below the simulated amounts of F*, DFT's layers rebuild the face or react, so their saturation is unsure, and a real face may go on reacting.", "rev-vdW-DF2": 0.0, "optB88-vdW": 0.0, "RPBE": 0.0}, {"member": "(CH3)3CNH2", "note": "That rate is an upper bound, and the pressure can be several powers of ten off, so any etching, onset or end of growth there is unsure. Up to 400 °C the film is etched as RhF4 in only some functionals (325 to 375 °C in RPBE), so that may be their error. Up to 400 °C the film is etched as RhF5 in only some functionals (400 °C in RPBE), so that may be their error. Near or below the simulated amounts of F*, DFT's layers rebuild the face or react, so their saturation is unsure, and a real face may go on reacting.", "rev-vdW-DF2": 0.0, "optB88-vdW": 0.0, "RPBE": 0.0}, {"member": "Al(CH3)3", "note": "That rate is an upper bound, and the pressure can be several powers of ten off, so any etching, onset or end of growth there is unsure. At 350 °C in rev-vdW-DF2; 375 to 400 °C in optB88-vdW the cycles don't settle, but swing, and their mean is given. Such swings need the model's uniform layer, and may not be real. Near or below the simulated amounts of CHC*, DFT's layers rebuild the face or react, so their saturation is unsure, and a real face may go on reacting.", "rev-vdW-DF2": 0.0, "optB88-vdW": 0.0, "RPBE": 0.0}, {"member": "AlH3(N(CH3)3)", "note": "No calculated solid limits how fast AlHF2 can leave, so that volatility is assumed. That rate is an upper bound, and the pressure can be several powers of ten off, so any etching, onset or end of growth there is unsure. Such swings need the model's uniform layer, and may not be real. Near or below the simulated amounts of F*, DFT's layers rebuild the face or react, so their saturation is unsure, and a real face may go on reacting.", "rev-vdW-DF2": 0.0, "optB88-vdW": 0.0, "RPBE": 0.0}, {"member": "B2H6", "note": "With shared crowding, 175 K. At 275 °C rev-vdW-DF2 favours solid RhF3 after RhF6, by 0.70 eV an atom; and B after B2H6, by 2.60 eV an atom. The model keeps such atoms on top, for another dose to remove, so a real film may be less pure, or that solid. That rate is an upper bound, and the pressure can be several powers of ten off, so any etching, onset or end of growth there is unsure. Such swings need the model's uniform layer, and may not be real. Near or below the simulated amounts of B* and F*, DFT's layers rebuild the face or react, so their saturation is unsure, and a real face may go on reacting.", "rev-vdW-DF2": 275.0, "optB88-vdW": 225.0, "RPBE": 250.0}, {"member": "CH3CH(CH3)OH", "note": "That rate is an upper bound, and the pressure can be several powers of ten off, so any etching, onset or end of growth there is unsure. Up to 400 °C the film is etched as RhF4 in only some functionals (325 to 375 °C in RPBE), so that may be their error. Up to 400 °C the film is etched as RhF5 in only some functionals (400 °C in RPBE), so that may be their error. Near or below the simulated amounts of F*, DFT's layers rebuild the face or react, so their saturation is unsure, and a real face may go on reacting.", "rev-vdW-DF2": 0.0, "optB88-vdW": 0.0, "RPBE": 0.0}, {"member": "CH3CH2I and then H2", "note": "At 275 °C rev-vdW-DF2 favours solid RhF3 after RhF6, by 0.70 eV an atom; and RhF3 after CH3CH2I, by 0.68 eV an atom. The model keeps such atoms on top, for another dose to remove, so a real film may be less pure, or that solid. That rate is an upper bound, and the pressure can be several powers of ten off, so any etching, onset or end of growth there is unsure. Up to 400 °C the film is etched as RhF5 in only some functionals (400 °C in RPBE), so that may be their error. Near or below the simulated amounts of F*, DFT's layers rebuild the face or react, so their saturation is unsure, and a real face may go on reacting.", "rev-vdW-DF2": 300.0, "optB88-vdW": 350.0, "RPBE": 25.0}, {"member": "CH3CH2OH", "note": "The model keeps such atoms on top, for another dose to remove, so a real film may be less pure, or that solid. That rate is an upper bound, and the pressure can be several powers of ten off, so any etching, onset or end of growth there is unsure. Up to 400 °C the film is etched as RhF4 in only some functionals (350 to 375 °C in RPBE), so that may be their error. Up to 400 °C the film is etched as RhF5 in only some functionals (400 °C in RPBE), so that may be their error. Near or below the simulated amounts of F*, DFT's layers rebuild the face or react, so their saturation is unsure, and a real face may go on reacting.", "rev-vdW-DF2": 25.0, "optB88-vdW": 25.0, "RPBE": 50.0}, {"member": "CH3OH", "note": "The model keeps such atoms on top, for another dose to remove, so a real film may be less pure, or that solid. That rate is an upper bound, and the pressure can be several powers of ten off, so any etching, onset or end of growth there is unsure. Such swings need the model's uniform layer, and may not be real. Up to 400 °C the film is etched as RhF4 in only some functionals (350 to 375 °C in RPBE), so that may be their error. Up to 400 °C the film is etched as RhF5 in only some functionals (400 °C in RPBE), so that may be their error. Near or below the simulated amounts of F*, DFT's layers rebuild the face or react, so their saturation is unsure, and a real face may go on reacting.", "rev-vdW-DF2": 75.0, "optB88-vdW": 25.0, "RPBE": 75.0}, {"member": "H2", "note": "At 275 °C rev-vdW-DF2 favours solid RhF3 after RhF6, by 0.70 eV an atom. The model keeps such atoms on top, for another dose to remove, so a real film may be less pure, or that solid. That rate is an upper bound, and the pressure can be several powers of ten off, so any etching, onset or end of growth there is unsure. Up to 400 °C the film is etched as RhF5 in only some functionals (400 °C in RPBE), so that may be their error. Up to 400 °C the film is etched as RhF4 in only some functionals (350 to 375 °C in RPBE), so that may be their error. Near or below the simulated amounts of F*, DFT's layers rebuild the face or react, so their saturation is unsure, and a real face may go on reacting.", "rev-vdW-DF2": 300.0, "optB88-vdW": 350.0, "RPBE": 75.0}, {"member": "H2O", "note": "That rate is an upper bound, and the pressure can be several powers of ten off, so any etching, onset or end of growth there is unsure. Up to 400 °C the film is etched as RhF5 in only some functionals (350 to 400 °C in RPBE), so that may be their error.", "rev-vdW-DF2": 0.0, "optB88-vdW": 0.0, "RPBE": 0.0}, {"member": "HCHO", "note": "With shared crowding, 0 K. At 375 °C rev-vdW-DF2 favours solid RhF3 after RhF6, by 0.71 eV an atom; and C after HCHO, by 0.30 eV an atom. The model keeps such atoms on top, for another dose to remove, so a real film may be less pure, or that solid. That rate is an upper bound, and the pressure can be several powers of ten off, so any etching, onset or end of growth there is unsure. Such swings need the model's uniform layer, and may not be real. Up to 400 °C the film is etched as RhF4 in only some functionals (325 to 375 °C in RPBE), so that may be their error. Up to 400 °C the film is etched as RhF5 in only some functionals (400 °C in RPBE), so that may be their error. Near or below the simulated amounts of F*, DFT's layers rebuild the face or react, so their saturation is unsure, and a real face may go on reacting.", "rev-vdW-DF2": 75.0, "optB88-vdW": 50.0, "RPBE": 0.0}, {"member": "HCOOH", "note": "At 350 °C rev-vdW-DF2 favours solid RhF3 after RhF6, by 0.72 eV an atom. The model keeps such atoms on top, for another dose to remove, so a real film may be less pure, or that solid. That rate is an upper bound, and the pressure can be several powers of ten off, so any etching, onset or end of growth there is unsure. Such swings need the model's uniform layer, and may not be real. Up to 400 °C the film is etched as RhF4 in only some functionals (350 to 375 °C in RPBE), so that may be their error. Up to 400 °C the film is etched as RhF5 in only some functionals (400 °C in RPBE), so that may be their error. Near or below the simulated amounts of F*, DFT's layers rebuild the face or react, so their saturation is unsure, and a real face may go on reacting.", "rev-vdW-DF2": 150.0, "optB88-vdW": 175.0, "RPBE": 75.0}, {"member": "HI and then H2", "note": "With shared crowding, 50 K. At 275 °C rev-vdW-DF2 favours solid RhF3 after RhF6, by 0.70 eV an atom. The model keeps such atoms on top, for another dose to remove, so a real film may be less pure, or that solid. That rate is an upper bound, and the pressure can be several powers of ten off, so any etching, onset or end of growth there is unsure. Up to 400 °C the film is etched as RhF5 in only some functionals (400 °C in RPBE), so that may be their error. Up to 400 °C the film is etched as RhF4 in only some functionals (350 to 375 °C in RPBE), so that may be their error. Near or below the simulated amounts of F*, DFT's layers rebuild the face or react, so their saturation is unsure, and a real face may go on reacting.", "rev-vdW-DF2": 300.0, "optB88-vdW": 325.0, "RPBE": 75.0}, {"member": "N2H4", "note": "With shared crowding, 0 K. The model keeps such atoms on top, for another dose to remove, so a real film may be less pure, or that solid. That rate is an upper bound, and the pressure can be several powers of ten off, so any etching, onset or end of growth there is unsure. At 75 °C in rev-vdW-DF2; 100 °C in optB88-vdW the cycles don't settle, but swing, and their mean is given. Such swings need the model's uniform layer, and may not be real. Up to 400 °C the film is etched as RhF5 in only some functionals (400 °C in RPBE), so that may be their error. Up to 400 °C the film is etched as RhF4 in only some functionals (350 to 375 °C in RPBE), so that may be their error. Near or below the simulated amounts of F*, DFT's layers rebuild the face or react, so their saturation is unsure, and a real face may go on reacting.", "rev-vdW-DF2": 250.0, "optB88-vdW": 275.0, "RPBE": 75.0}, {"member": "NH3", "note": "With shared crowding, 0 K. At 325 °C rev-vdW-DF2 favours solid RhF3 after RhF6, by 0.73 eV an atom. The model keeps such atoms on top, for another dose to remove, so a real film may be less pure, or that solid. That rate is an upper bound, and the pressure can be several powers of ten off, so any etching, onset or end of growth there is unsure. Up to 400 °C the film is etched as RhF5 in only some functionals (400 °C in RPBE), so that may be their error. Near or below the simulated amounts of F*, DFT's layers rebuild the face or react, so their saturation is unsure, and a real face may go on reacting.", "rev-vdW-DF2": 175.0, "optB88-vdW": 150.0, "RPBE": 0.0}, {"member": "NH3 and then H2", "note": "At 275 °C rev-vdW-DF2 favours solid RhF3 after RhF6, by 0.70 eV an atom. The model keeps such atoms on top, for another dose to remove, so a real film may be less pure, or that solid. That rate is an upper bound, and the pressure can be several powers of ten off, so any etching, onset or end of growth there is unsure. Up to 400 °C the film is etched as RhF4 in only some functionals (350 to 375 °C in RPBE), so that may be their error. Up to 400 °C the film is etched as RhF5 in only some functionals (400 °C in RPBE), so that may be their error. Near or below the simulated amounts of F*, DFT's layers rebuild the face or react, so their saturation is unsure, and a real face may go on reacting.", "rev-vdW-DF2": 300.0, "optB88-vdW": 350.0, "RPBE": 75.0}, {"member": "Si2H6", "note": "With shared crowding, 25 K. The model keeps such atoms on top, for another dose to remove, so a real film may be less pure, or that solid. That rate is an upper bound, and the pressure can be several powers of ten off, so any etching, onset or end of growth there is unsure. Near or below the simulated amounts of F*, DFT's layers rebuild the face or react, so their saturation is unsure, and a real face may go on reacting.", "rev-vdW-DF2": 325.0, "optB88-vdW": 300.0, "RPBE": 350.0}, {"member": "SiH4", "note": "With shared crowding, 25 K. The model keeps such atoms on top, for another dose to remove, so a real film may be less pure, or that solid. That rate is an upper bound, and the pressure can be several powers of ten off, so any etching, onset or end of growth there is unsure. Near or below the simulated amounts of F*, DFT's layers rebuild the face or react, so their saturation is unsure, and a real face may go on reacting.", "rev-vdW-DF2": 325.0, "optB88-vdW": 300.0, "RPBE": 350.0}, {"member": "Zn(C2H5)2", "note": "That rate is an upper bound, and the pressure can be several powers of ten off, so any etching, onset or end of growth there is unsure. Such swings need the model's uniform layer, and may not be real. Up to 400 °C the film is etched as RhF4 in only some functionals (350 to 400 °C in RPBE), so that may be their error.", "rev-vdW-DF2": 0.0, "optB88-vdW": 0.0, "RPBE": 0.0}, {"member": "chd", "note": "That rate is an upper bound, and the pressure can be several powers of ten off, so any etching, onset or end of growth there is unsure. Up to 400 °C the film is etched as RhF5 in only some functionals (400 °C in RPBE), so that may be their error. Up to 400 °C the film is etched as RhF4 in only some functionals (325 to 375 °C in RPBE), so that may be their error. Near or below the simulated amounts of F*, DFT's layers rebuild the face or react, so their saturation is unsure, and a real face may go on reacting.", "rev-vdW-DF2": 0.0, "optB88-vdW": 0.0, "RPBE": 0.0}]}]}